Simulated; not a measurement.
{"formula": "Fr3Os2O8", "space_group": "R-3m", "property": "plasma frequency and Fermi velocity", "method": {"name": "r²SCAN", "program": "The DFT code and BoltzTraP2 26.3.1", "known_error": "In our tests on 28 metals, its plasma frequencies missed the measured ones by 13% in the median and were mostly too high, most of all in the magnets Fe and FeSn, at 1.7 and 2.6 times the measured."}, "notes": ["BoltzTraP2 interpolated the bands from 534 irreducible k-points. The sums over the Fermi surface are at 300 K, without spin–orbit coupling, averaged over magnetic domains. The plasma frequency is Drude's, unscreened. All electrons are taken to have one mean free path λ, which isn't calculated. Correlations that make electrons heavier are left out.", "These are the figures of the magnetic order that is given, and can change much with that order.", "The remaining notes are on the crystal's structure and ground state.", "Nearly all the compounds of Fr from which the hull is built are copies of like elements' compounds, so a missing competing phase is likelier than usual.", "Without a U, r²SCAN can turn an insulating oxide or halide with moments into a metal.", "The magnetic orders were compared without spin–orbit coupling, which is strong on Os, and can change which is lowest.", "r²SCAN can give a metal moments that are too large, or that the real one lacks, and can choose the wrong order."], "caution": "The crystal's structure or ground state is in some doubt; see the notes after the results.", "values": {"plasma_frequency_eV": 0.41, "rms_fermi_velocity_1e5_m_per_s": 0.44, "resistivity_times_mean_free_path_1e-16_ohm_m2": 142, "lowest_plasma_frequency_eV": 0.4, "highest_plasma_frequency_eV": 0.41, "resistivity_times_mean_free_path_along_best_axis_1e-16_ohm_m2": 142, "resistivity_times_mean_free_path_along_worst_axis_1e-16_ohm_m2": 142, "spin_polarisation_of_current_percent": 100}, "structure": {"cell": {"a": 6.545, "c": 23.819}, "sites": [["Fr", "3a", 0, 0, 0], ["Fr", "6c", 0, 0, 0.2025], ["Os", "6c", 0, 0, 0.4074], ["O", "6c", 0, 0, 0.3335], ["O", "18h", 0.1467, 0.8533, 0.5672]], "relaxed_in": "r²SCAN", "starting_structure": "a guess, made by putting other elements into another crystal's structure, with its cell estimated from like compounds, by learned potentials and a fit to DFT's volumes"}, "ground_state": {"method": "r²SCAN", "program": "dft", "energy_above_hull_meV_per_atom": 0, "magnetic_order": "ferromagnetic", "kind_of_order_is_decided_in_this_method": false}, "notes_on_the_results": {"notes": ["The plasma frequency is 0.40 eV in the ab plane and 0.41 along c, with a root mean square of 0.41.", "The mean plasma frequency is 0.41 eV for the majority spin and 0.00 eV for the minority spin, which add in squares. In these sums the two spins have 0.75 and 0.00 states per eV and atom. With one relaxation time, the current's spin polarisation is 100%, in favour of the majority spin.", "The remaining notes are on the crystal's structure and ground state.", "The magnetic order is undecided, since the lowest states are too close to rank with confidence.", "A distortion to a lower symmetry strains the crystal by up to 0.2% and shifts atoms by up to 0.09 Å, which is averaged out in the structure that is given."]}, "run_times": {"this_property": ["r²SCAN single point with band energies, 5 runs (13 atoms, 320 k-points, spin-polarised): from 2.1 min (bands at 320 k-points) to 2.6 min (bands at 72 k-points) on 16 vCPUs (Intel Xeon), summing to 12 min.", "BoltzTraP2, band interpolation and Boltzmann transport, 3 runs (13 atoms, 4 bands): from 2 s (72 irreducible k-points) to 3 s (534 irreducible k-points) on 4 vCPUs (AMD EPYC), summing to 7 s.", "Together these used 3.2 vCPU-hours."]}}